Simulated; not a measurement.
{"formula": "CaY2RhO6", "space_group": "P2_1/c", "property": "lattice thermal conductivity", "of": {"temperature_K": 300}, "method": {"name": "harmonic phonons by finite displacements in r²SCAN", "program": "Our DFT code for the forces and phonopy 4.13 for the interpolation, with our own scripts for the force constants and sums", "known_error": "In our tests of r²SCAN, 11 of 136 crystals with a measured structure had an imaginary mode, and in 7 crystals whose lowest mode was at 20i to 73i cm⁻¹, VASP's lay within 9 cm⁻¹ of it."}, "notes": ["The electrons are smeared by 0.15 eV, which weakens any anomaly that comes from the Fermi surface.", "The k-points can move a metal's low modes far: in our tests a denser mesh raised one by half in one metal, and made a large imaginary one real in another.", "The spectrum is that of this magnetic state, and weak moments that the real metal lacks could hide an instability.", "Wavevectors q are in the reciprocal axes of the conventional cell.", "The remaining notes are on the crystal's structure and ground state.", "r²SCAN can choose the wrong magnetic order, or give one to a crystal that really has none."], "caution": "The crystal's structure or ground state is in some doubt; see the notes after the results.", "values": {"conductivity_W_per_m_K": null}, "structure": {"cell": {"a": 5.428, "b": 5.831, "c": 9.625, "beta": 124.66}, "sites": [["Y", "4e", 0.2217, 0.0675, 0.7454], ["Ca", "2a", 0, 0, 0], ["Rh", "2d", 0.5, 0, 0.5], ["O", "4e", 0.1445, 0.1768, 0.4404], ["O", "4e", 0.243, 0.7086, 0.4158], ["O", "4e", 0.4122, 0.0709, 0.2719]], "relaxed_in": "r²SCAN", "starting_structure": "a guess, made by putting other elements into a known structure and scaling its cell"}, "ground_state": {"method": "r²SCAN", "program": "our DFT code", "energy_above_hull_meV_per_atom": 82, "magnetic_order": "ferromagnetic", "kind_of_order_is_decided_in_this_method": false}, "notes_on_the_results": {"notes": ["No conductivity was calculated, since the Boltzmann equation needs every phonon to be real.", "There are imaginary modes at 1 of the 8 wavevectors that were calculated. The lowest calculated mode is 41i cm⁻¹ at q = (1/2, 0, 0). It has 45% of its kinetic energy on O, 36% on Y and 19% on Ca. So in r²SCAN the crystal would distort at 0 K, but that functional can invent such a mode in a magnetic metal. In our test it gave a stable ferromagnet (hcp Co) a mode of about 250i cm⁻¹ in two codes, where PBEsol has a real one at 266 cm⁻¹.", "The remaining notes are on the crystal's structure and ground state.", "The crystal's relaxation moved far from the starting structure.", "The magnetic order is undecided, since the lowest states are too close to rank with confidence.", "The gap depends on the order: in r²SCAN and on the same k-points, another state, with opposed spins and no net moment, has a gap of 0.28 eV.", "Without a U, the gap in r²SCAN of a compound with moments on an open d shell can be several times too narrow.", "The ground state leaves out spin–orbit coupling, which is strong on Rh, and can change or remove the moments, and with them the order and any gap."]}, "run_times": {"this_property": ["Our DFT code, r²SCAN single point, 176 runs (spin-polarised): from 32 s (20 atoms, 192 k-points) to 7.0 min (40 atoms, 240 k-points) on 16 vCPUs, summing to 7.1 h.", "phonopy, phonon spectrum and thermal properties from given force constants (20 atoms): 2 s on 4 vCPUs (AMD EPYC).", "phonopy, phonon density of states from given force constants (20 atoms): 1 s on 4 vCPUs (AMD EPYC).", "Together these used 114 vCPU-hours."]}}